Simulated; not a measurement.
{"formula": "Sr2Te3O8", "space_group": "C2/c", "property": "orbital make-up of the electronic states", "method": {"name": "r²SCAN, with Löwdin's projections of the states", "program": "our DFT code", "known_error": "In our tests on 61 crystals, our DFT code and VASP agreed within 0.05 eV on a centre and 1 point on a share nine times in ten, but another choice of orbitals often changes a share by 10 to 60% of itself, and typically moves a centre by 0.1 eV, or by 0.3 for an early metal's d and 0.7 for a metal's p."}, "notes": ["Our DFT code projects the states on free atoms' orbitals, made orthogonal by Löwdin's method, and our own script averages over energy, so counts and shares are approximate.", "A shell's centre is the mean energy of the middle 80% of its filled states, over all its element's atoms, and its marks are the means around their 10% and 90% points. Its count includes its share of the bonds, so a formally empty shell has one too.", "What a shell has below the lowest energy that is counted, as in the 2s bands of N, O and F, is left out, so its count can be short.", "Energies are from the valence-band top, and states are counted down to −12 eV, or −17 for Te 5s. A shell may have gaps between its marks, so its centre is a mean and needn't be a level. Weight in a distant band can pull a mark far out, and the centre too.", "The shares of the highest filled and the lowest empty state are means over any states that are degenerate with them. Those within 0.3 eV can differ, since a flatter band nearby can outweigh that state.", "The rest of the states lies in shells that aren't named, such as most elements' outer s, or in no orbital, as between the atoms. Most metals' empty p shells aren't projected on, so their neighbours' counts and shares take in part of that weight.", "The empty d shell of Sr is projected on for the shares, and not for the counts.", "The d shell of Sr is wide enough to take in part of the neighbours' states, so its weight in the filled states can be too high.", "These states are calculated without spin–orbit coupling, which would split Te 5p.", "The remaining notes are on the crystal's structure and ground state.", "The gap in r²SCAN is typically 20 to 30% too narrow, by our tests."], "structure": {"cell": {"a": 14.113, "b": 6.149, "c": 13.058, "beta": 95.86}, "sites": [["Sr", "8f", 0.224, 0.1751, 0.3521], ["Te", "4e", 0, 0.8913, 0.25], ["Te", "8f", 0.1394, 0.1481, 0.0737], ["O", "8f", 0.0568, 0.076, 0.3501], ["O", "8f", 0.1241, 0.0874, 0.6687], ["O", "8f", 0.1951, 0.3312, 0.1753], ["O", "8f", 0.2454, 0.0065, 0.0302]], "relaxed_in": "r²SCAN", "starting_structure": "a guess, made by putting other elements into another crystal's structure, and relaxing or resizing it with learned potentials"}, "values": {"filled_shells": {"Te 5s": {"electrons_per_atom": 1.3, "centre_eV": -7.75, "lower_mark_eV": -9.6, "upper_mark_eV": -0.8}, "Te 5p": {"electrons_per_atom": 2.0, "centre_eV": -3.56, "lower_mark_eV": -5.6, "upper_mark_eV": -0.9}, "O 2p": {"electrons_per_atom": 5.1, "centre_eV": -1.91, "lower_mark_eV": -4.8, "upper_mark_eV": -0.4}}, "shares_within_0.3_eV_of_the_valence_band_top_percent": {"O 2p": 77, "Te 5p": 10, "Te 5s": 8, "Sr 4d": 2, "the rest": 3}, "shares_within_0.3_eV_of_the_conduction_band_bottom_percent": {"Te 5p": 53, "O 2p": 19, "Sr 4d": 6, "Te 5s": 1, "the rest": 21}, "shares_of_the_highest_filled_state_percent": {"O 2p": 74, "Te 5p": 12, "Te 5s": 9, "Sr 4d": 1, "the rest": 3}, "shares_of_the_lowest_empty_state_percent": {"Te 5p": 50, "O 2p": 19, "Sr 4d": 8, "Te 5s": 1, "the rest": 22}}, "ground_state": {"method": "r²SCAN", "program": "our DFT code", "energy_above_hull_meV_per_atom": 40, "magnetic_order": "none"}, "run_times": {"this_property": ["Our DFT code, r²SCAN single point with density of states, 2 runs (26 atoms, 75 k-points, 500-point k-mesh for the density of states): 81 to 98 s each on 16 vCPUs (AMD EPYC).", "Of these, the runs added for the analysis of the shells (methods run: r²SCAN) used 22 vCPU-minutes.", "Of these, the runs added for the analysis of the band edges (methods run: r²SCAN) used 26 vCPU-minutes.", "A calculation may also rest on runs that weren't added for it."]}}